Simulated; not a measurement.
{"material": "R-3 NiTiO₃(0001) on P6₃/m AcCl₃(10-10)", "family": "junctions of semiconductors and insulators", "design": {"substrate": "AcCl3", "film": "NiTiO3", "fit": 1}, "method": "One abrupt interface between two stoichiometric slabs in vacuum, at 0 K, with the film strained to the substrate. Indices are on the axes of each space group's standard setting. Each crystal was relaxed beforehand in r²SCAN+rVV10 in VASP. The learned potential PET-MAD ranked its faces and endings, and with D3 chose the arrangement, and but for magnetic metals and some other magnets set the film's thinning and inner displacements and each slab's far face, which DFT holds as they are. r²SCAN+rVV10 in our DFT code (PAW, 480 eV, dipole correction) relaxed up to 6 Å on each side of the interface, and the same atoms of each slab alone, for up to three pairs of endings. The values are those of the pair with the highest work of separation less the cost of its two cuts, which is the potential's less what the bare slabs gain in DFT. Band edges are those of the unstrained bulk crystals in HSE06, plus any spin–orbit shift from r²SCAN in VASP, lined up by the atoms' potentials in each slab's middle, and followed to the interface along any field there.", "check_against_measurements": {"summary": "The valence offsets were compared with published measurements on 103 pairs, whatever face was measured, and the conduction offsets on 40, many of them derived from measured gaps. They were 0.91 and 0.93 eV off (root mean square). Half of the valence offsets were within 0.38 eV, but 19 missed by over 1 eV, and the worst by 3.9 eV. Sorted afterwards, those with a face that is said to be made neutral by a partly filled plane, or with a warning of a field, did no better than predicting no change, and those with a gap of over 6 eV were about 1.2 eV off. The work and the dipole are unchecked. About a fifth of the library was added after this comparison: most of its magnets, ordered alloys and semimetals, every crystal of over 24 atoms, and those with Pr, Nd or a noble gas.", "properties": {"valence offset": {"bar": "missed, with a mean error in a change of 0.92 eV, against a bar of 0.35 and 1.76 for predicting no change", "least_change_taken_as_resolved": "0.95 eV"}, "conduction offset": {"bar": "missed, with a mean error in a change of 0.70 eV, against a bar of 0.35 and 1.42 for predicting no change", "least_change_taken_as_resolved": "0.95 eV"}}}, "known_limit": "Our DFT code often warns that a k-mesh, which is shifted off Γ, lacks the crystal's symmetry. For 107 bulk crystals with that warning, the HSE06 gaps were within 0.1 eV of VASP's. Its effect on the slabs is untested.", "warnings": ["HSE06 can miss a magnet's gap by over 1 eV. It makes those of iron(III)'s and chromium(III)'s oxides too wide, and those of manganese(II)'s compounds too narrow.", "Nothing tests how far the two crystals would react in time, or whether this interface could be grown. Other faces, endings or oxygen contents can give very different values."], "caution": "Some of these results are doubtful; see the notes after them.", "substrate": {"formula": "AcCl3", "space_group": "P6_3/m", "lattice_lengths_A": [7.61, 7.61, 4.552], "face": "(10-10)", "cells_in_the_ending": 1, "outer_planes_before_relaxing": "Cl, AcCl at 1.5 Å, Cl at 2.0 Å", "on_the_relaxed_bare_face": "each element's outermost atom lies at a depth of 0.0 Å for Cl and 1.7 Å for Ac", "hse06_gap_eV": 6.28, "r2scan_rvv10_gap_without_spin_orbit_coupling_eV": 5.55, "spin_orbit_coupling_included": true, "bare_ionisation_energy_eV": 8.66, "bare_electron_affinity_eV": 2.38}, "film": {"formula": "NiTiO3", "space_group": "R-3", "lattice_lengths_A": [5.018, 5.018, 13.658], "face": "(0001)", "cells_in_the_ending": 1, "outer_planes_before_relaxing": "Ni, O₃ at 0.9 Å, Ti at 1.7 Å, Ti at 2.4 Å", "on_the_relaxed_bare_face": "each element's outermost atom lies at a depth of 0.0 Å for Ni, 0.4 Å for O and 1.2 Å for Ti", "note": "The lattice lengths are the unstrained crystal's, and the bare levels the strained film's.", "hse06_gap_eV": 4.17, "r2scan_rvv10_gap_without_spin_orbit_coupling_eV": 2.34, "spin_orbit_coupling_included": false, "bare_ionisation_energy_eV": 7.35, "bare_electron_affinity_eV": 3.18}, "fit": "3 cells of NiTiO₃(0001) on 2 of AcCl₃(10-10), with [1-100] along [1-213], in 69.3 Å² and 168 atoms; the film is strained by +4.7% and +1.1% in the plane and −1.7% along its normal", "values": {"valence_offset_eV": 0.09, "conduction_offset_eV": -2.02, "work_of_separation_J_per_m2": 0.29, "shortest_distance_across_A": 2.24, "interface_dipole_eV": -1.22, "alignment": "between types I and II, as the two valence edges are nearly level"}, "standard_errors": {}, "definitions": {"valence_offset_eV": "The film's valence edge less the substrate's.", "conduction_offset_eV": "The film's conduction edge less the substrate's.", "work_of_separation_J_per_m2": "The energy to part the interface into two relaxed slabs, with the film still strained.", "shortest_distance_across_A": "The shortest distance between an atom of the substrate and one of the film.", "interface_dipole_eV": "How far joining raises the film's levels against the substrate's, from where a common vacuum level puts them."}, "search": ["the learned potential PET-MAD, with D3's dispersion, relaxed 32 placings, and has a work of separation of 0.64 J/m² for this one", "AcCl₃ ends, before relaxing and in one cell of its face, in Cl, AcCl at 1.5 Å, Cl at 2.0 Å", "NiTiO₃ ends, before relaxing and in one cell of its face, in Ni, O₃ at 0.9 Å, Ti at 1.7 Å, Ti at 2.4 Å", "the potential has no spin, and was given Mg in place of Ni"], "other_endings": [], "bonding": "shortest distance across 2.24 Å (Ni–Cl, the film's atom first); contacts within 1.17 times their covalent radii and 0.7 Å of both atoms' shortest: Ni–Cl 4.3 per nm² at 2.24–2.38 Å, O–Ac 4.3 per nm² at 2.54–3.23 Å", "magnetism": ["bulk NiTiO₃ is antiferromagnetic, with 1.6 µB on Ni, which came lowest from 8 collinear starts in VASP's r²SCAN before it was relaxed, by 3 meV for each magnetic atom; longer and non-collinear orders weren't tried, and the real crystal's may differ", "in our DFT code's spheres, which differ from VASP's, its magnetic atoms nearest the interface have 1.6 µB on Ni, against 1.5 to 1.6 µB on Ni at the bare face; inside the slab they have 1.6 µB on Ni", "NiTiO₃'s cells are counted as magnetic ones, and its slab's moments needn't cancel", "with spins started as in the bulk, the joined cell has 0.0 µB, and its parts 0.0"], "moments_of_the_structures_atoms_bohr_magnetons": [-0.0, -0.0, 0.0, -0.0, 0.0, 0.0, 0.0, 0.0, 0.0, 0.0, 0.0, 0.0, 0.0, 0.0, 0.0, 0.0, 0.0, 0.0, 0.0, 0.01, 0.0, 0.0, -0.0, 0.06, -0.0, -0.0, 0.0, -0.0, 0.0, 0.0, 0.0, 0.0, 0.0, 0.0, 0.0, 0.0, 0.0, 0.0, 0.0, 0.0, 0.0, 0.0, 0.0, 0.0, 0.0, -0.0, 0.02, 0.07, 1.57, 0.07, 0.07, 0.07, 0.01, -0.03, -0.07, -0.07, -0.07, -1.64, -1.65, -0.07, -0.07, -0.07, -0.04, 0.04, 0.07, 0.07, 0.07, 1.64, 1.64, 0.07, 0.07, 0.07, 0.04, -0.04, -0.07, -0.07, -0.07, -1.64, -1.62, -0.08, -0.04, -0.07, -0.04, 0.0, 0.03, 0.05, 0.05, 1.55, 1.57, 0.07, 0.07, 0.07, 0.01, -0.03, -0.07, -0.07, -0.07, -1.64, -1.65, -0.07, -0.07, -0.07, -0.04, 0.04, 0.07, 0.07, 0.07, 1.64, 1.64, 0.07, 0.07, 0.07, 0.04, -0.04, -0.07, -0.07, -0.07, -1.64, -1.62, -0.07, -0.07, -0.07, -0.04, 0.01, 0.04, 0.05, 0.06, 1.56, 1.57, 0.07, 0.07, 0.07, 0.01, -0.03, -0.07, -0.07, -0.07, -1.64, -1.65, -0.07, -0.07, -0.07, -0.04, 0.04, 0.07, 0.07, 0.07, 1.64, 1.64, 0.07, 0.07, 0.07, 0.04, -0.04, -0.08, -0.07, -0.07, -1.63, -1.62, -0.07, -0.07, -0.07, -0.03, 0.0, 0.06, 0.05, 0.04, 1.58], "structure": {"cell_A": [[4.552, 7.61, 0.0], [-4.552, 7.61, 0.0], [0.0, 0.0, 50.4]], "symbols": "Cl Cl Ac Cl Cl Ac Cl Cl Cl Cl Ac Cl Cl Ac Cl Cl Cl Cl Ac Cl Cl Ac Cl Cl Cl Cl Ac Cl Cl Ac Cl Cl Cl Cl Ac Cl Cl Ac Cl Cl Cl Cl Ac Cl Cl Ac Cl Cl Ni O O O Ti Ti O O O Ni Ni O O O Ti Ti O O O Ni Ni O O O Ti Ti O O O Ni Ni O O O Ti Ti O O O Ni Ni O O O Ti Ti O O O Ni Ni O O O Ti Ti O O O Ni Ni O O O Ti Ti O O O Ni Ni O O O Ti Ti O O O Ni Ni O O O Ti Ti O O O Ni Ni O O O Ti Ti O O O Ni Ni O O O Ti Ti O O O Ni Ni O O O Ti Ti O O O Ni", "substrate_atoms": 48, "positions_from_the_learned_potential_A": [[1.14, 4.81, 7.01], [-3.42, 9.42, 8.34], [-1.14, 11.47, 8.69], [3.42, 6.85, 8.91], [1.14, 4.59, 10.55], [1.13, 7.62, 10.74], [-1.13, 9.62, 11.06], [3.41, 6.41, 12.34], [-3.41, 8.81, 13.48], [1.14, 5.6, 14.88], [-1.14, 7.61, 15.11], [-1.14, 10.61, 15.45], [-3.41, 8.42, 16.96], [1.14, 3.8, 17.3], [3.41, 5.81, 17.53], [-1.14, 10.21, 18.93], [1.14, 5.0, 20.07], [-3.44, 9.46, 22.04], [-1.13, 11.6, 21.81], [3.26, 6.98, 21.61], [1.04, 4.61, 23.69], [1.07, 7.62, 23.4], [-0.87, 9.88, 24.31], [3.52, 6.34, 24.72], [1.14, 12.42, 7.01], [1.14, 9.42, 8.34], [-1.14, 3.86, 8.69], [-1.14, 6.85, 8.91], [1.14, 12.2, 10.55], [-3.42, 7.62, 10.74], [-1.13, 2.01, 11.06], [-1.14, 6.41, 12.34], [1.14, 8.81, 13.48], [1.14, 13.21, 14.88], [3.41, 7.61, 15.11], [-1.14, 3.0, 15.45], [1.14, 8.42, 16.96], [1.14, 11.41, 17.3], [-1.14, 5.81, 17.53], [-1.14, 2.61, 18.93], [1.14, 12.61, 20.07], [1.13, 9.6, 21.31], [-1.12, 3.93, 21.69], [-1.07, 6.94, 21.68], [1.29, 12.37, 23.4], [-3.4, 8.35, 25.16], [3.15, 9.82, 24.51], [-1.08, 6.68, 25.09], [-1.09, 8.2, 43.39], [0.62, 3.97, 43.16], [-1.12, 6.3, 43.16], [1.8, 6.59, 43.17], [0.42, 5.63, 42.38], [-2.59, 5.61, 41.86], [1.81, 4.76, 41.0], [-1.02, 4.88, 41.03], [0.54, 7.19, 40.99], [-1.07, 8.14, 40.08], [0.47, 5.62, 39.5], [-2.35, 9.0, 38.62], [0.36, 8.81, 38.61], [-1.16, 6.62, 38.62], [1.97, 8.15, 37.83], [-1.03, 8.14, 37.21], [-1.27, 9.83, 36.42], [0.57, 7.48, 36.43], [-2.45, 7.14, 36.42], [0.46, 5.6, 35.55], [-2.56, 5.61, 35.02], [-0.83, 6.46, 34.15], [1.88, 6.28, 34.13], [0.35, 4.08, 34.14], [-1.07, 8.15, 33.35], [0.48, 5.6, 32.74], [0.25, 7.29, 31.95], [-2.46, 7.48, 31.95], [-0.94, 9.67, 31.95], [1.99, 8.12, 31.12], [-1.01, 8.18, 30.52], [0.68, 3.93, 29.56], [-1.0, 6.55, 29.31], [1.95, 6.57, 29.6], [0.61, 5.59, 28.68], [-2.5, 5.53, 28.22], [1.9, 4.69, 27.44], [-0.98, 4.86, 27.46], [0.88, 7.14, 27.36], [-0.89, 7.89, 27.53], [-1.09, 3.13, 43.39], [0.62, 14.12, 43.16], [3.43, 8.84, 43.16], [-2.75, 9.13, 43.17], [-4.13, 8.17, 42.38], [1.96, 8.15, 41.86], [-2.74, 7.29, 41.0], [3.53, 7.42, 41.03], [0.54, 2.12, 40.99], [-1.07, 3.07, 40.08], [-4.08, 8.16, 39.5], [2.2, 11.54, 38.62], [0.36, 3.74, 38.61], [3.39, 9.16, 38.62], [-2.58, 10.69, 37.83], [-1.03, 3.07, 37.21], [-1.27, 4.76, 36.42], [0.57, 2.4, 36.43], [2.1, 9.67, 36.42], [-4.09, 8.14, 35.55], [1.99, 8.15, 35.02], [3.72, 9.0, 34.15], [-2.67, 8.81, 34.13], [0.35, 14.23, 34.14], [-1.07, 3.08, 33.35], [-4.07, 8.14, 32.74], [0.25, 2.22, 31.95], [2.09, 10.01, 31.95], [-0.94, 4.6, 31.95], [-2.58, 10.67, 31.1], [-1.01, 3.09, 30.47], [-3.86, 6.47, 29.63], [3.51, 8.86, 29.59], [-2.65, 9.12, 29.55], [-4.07, 8.08, 28.79], [2.11, 8.17, 28.25], [-2.78, 7.28, 27.37], [3.68, 7.5, 27.46], [0.69, 2.15, 27.16], [-1.05, 3.07, 26.8], [-1.09, 13.28, 43.39], [0.62, 9.05, 43.16], [-1.12, 11.38, 43.16], [1.8, 11.66, 43.17], [0.42, 10.71, 42.38], [-2.59, 10.69, 41.86], [1.81, 9.83, 41.0], [-1.02, 9.96, 41.03], [0.54, 12.26, 40.99], [-1.07, 13.21, 40.08], [0.47, 10.7, 39.5], [2.2, 6.46, 38.62], [0.36, 13.89, 38.61], [-1.16, 11.69, 38.62], [-2.58, 5.62, 37.83], [-1.03, 13.21, 37.21], [3.28, 7.29, 36.42], [0.57, 12.55, 36.43], [2.1, 4.6, 36.42], [0.46, 10.68, 35.55], [-2.56, 10.69, 35.02], [-0.83, 11.54, 34.15], [1.88, 11.35, 34.13], [0.35, 9.16, 34.14], [-1.07, 13.23, 33.35], [0.48, 10.68, 32.74], [0.25, 12.37, 31.95], [2.09, 4.94, 31.95], [3.62, 7.14, 31.95], [-2.61, 5.58, 31.16], [-1.02, 13.2, 30.5], [0.67, 8.99, 29.56], [-1.07, 11.37, 29.54], [1.92, 11.71, 29.6], [0.49, 10.67, 28.7], [-2.49, 10.63, 28.19], [1.89, 9.83, 27.48], [-0.98, 9.85, 27.47], [0.63, 12.27, 27.42], [-1.01, 13.21, 26.95]], "relaxed_positions_A": [[1.14, 4.81, 7.01], [-3.42, 9.42, 8.34], [-1.14, 11.47, 8.69], [3.42, 6.85, 8.91], [1.14, 4.59, 10.55], [1.13, 7.62, 10.74], [-1.13, 9.62, 11.06], [3.41, 6.41, 12.34], [-3.41, 8.81, 13.48], [1.14, 5.6, 14.88], [-1.14, 7.61, 15.11], [-1.14, 10.61, 15.45], [-3.41, 8.42, 16.96], [1.14, 3.8, 17.3], [3.41, 5.81, 17.53], [-1.14, 10.21, 18.93], [1.14, 5.0, 20.07], [-3.48, 9.46, 22.07], [-1.11, 11.53, 21.76], [3.28, 6.87, 21.77], [1.03, 4.65, 23.68], [1.12, 7.61, 23.52], [-0.89, 9.87, 24.32], [3.57, 6.28, 24.89], [1.14, 12.42, 7.01], [1.14, 9.42, 8.34], [-1.14, 3.86, 8.69], [-1.14, 6.85, 8.91], [1.14, 12.2, 10.55], [-3.42, 7.62, 10.74], [-1.13, 2.01, 11.06], [-1.14, 6.41, 12.34], [1.14, 8.81, 13.48], [1.14, 13.21, 14.88], [3.41, 7.61, 15.11], [-1.14, 3.0, 15.45], [1.14, 8.42, 16.96], [1.14, 11.41, 17.3], [-1.14, 5.81, 17.53], [-1.14, 2.61, 18.93], [1.14, 12.61, 20.07], [1.17, 9.56, 21.4], [-1.12, 3.95, 21.64], [-1.02, 6.91, 21.79], [1.29, 12.37, 23.41], [-3.44, 8.39, 25.14], [3.11, 9.8, 24.59], [-1.08, 6.71, 25.21], [-1.06, 8.22, 43.31], [0.65, 3.99, 43.07], [-1.09, 6.32, 43.07], [1.83, 6.61, 43.08], [0.45, 5.65, 42.29], [-2.56, 5.63, 41.77], [1.84, 4.77, 40.91], [-0.99, 4.9, 40.94], [0.57, 7.21, 40.91], [-1.04, 8.16, 39.99], [0.51, 5.64, 39.41], [-2.32, 9.02, 38.53], [0.39, 8.83, 38.52], [-1.13, 6.64, 38.53], [2.0, 8.17, 37.74], [-1.0, 8.16, 37.13], [-1.23, 9.85, 36.34], [0.6, 7.49, 36.34], [-2.42, 7.15, 36.34], [0.49, 5.62, 35.46], [-2.53, 5.63, 34.93], [-0.8, 6.48, 34.06], [1.91, 6.3, 34.05], [0.39, 4.1, 34.05], [-1.03, 8.17, 33.27], [0.52, 5.62, 32.65], [0.28, 7.31, 31.86], [-2.43, 7.49, 31.87], [-0.9, 9.69, 31.86], [2.01, 8.15, 30.99], [-1.0, 8.18, 30.48], [0.68, 3.91, 29.58], [-1.04, 6.44, 29.45], [1.96, 6.57, 29.62], [0.57, 5.6, 28.71], [-2.52, 5.54, 28.25], [1.85, 4.7, 27.45], [-0.97, 4.82, 27.53], [0.83, 7.17, 27.41], [-0.92, 7.86, 27.28], [-1.06, 3.15, 43.31], [0.65, 14.14, 43.07], [3.47, 8.86, 43.07], [-2.72, 9.14, 43.08], [-4.1, 8.19, 42.29], [2.0, 8.17, 41.77], [-2.71, 7.31, 40.91], [3.56, 7.44, 40.94], [0.57, 2.13, 40.91], [-1.04, 3.08, 39.99], [-4.05, 8.18, 39.41], [2.23, 11.56, 38.53], [0.39, 3.76, 38.52], [3.42, 9.17, 38.53], [-2.55, 10.71, 37.74], [-1.0, 3.08, 37.13], [-1.23, 4.78, 36.34], [0.6, 2.42, 36.34], [2.13, 9.69, 36.34], [-4.06, 8.16, 35.46], [2.02, 8.17, 34.93], [3.75, 9.02, 34.06], [-2.64, 8.83, 34.05], [0.39, 14.25, 34.05], [-1.03, 3.1, 33.27], [-4.04, 8.16, 32.65], [0.28, 2.24, 31.86], [2.12, 10.03, 31.87], [-0.9, 4.62, 31.86], [-2.55, 10.7, 30.96], [-1.01, 3.1, 30.48], [-3.87, 6.47, 29.64], [3.49, 8.89, 29.61], [-2.66, 9.13, 29.57], [-4.07, 8.1, 28.8], [2.11, 8.2, 28.25], [-2.79, 7.32, 27.41], [3.67, 7.48, 27.5], [0.62, 2.16, 27.21], [-1.07, 3.11, 26.74], [-1.06, 13.3, 43.31], [0.65, 9.06, 43.07], [-1.09, 11.4, 43.07], [1.83, 11.68, 43.08], [0.45, 10.72, 42.29], [-2.56, 10.71, 41.77], [1.84, 9.85, 40.91], [-0.99, 9.97, 40.94], [0.57, 12.28, 40.91], [-1.04, 13.23, 39.99], [0.51, 10.71, 39.41], [2.23, 6.48, 38.53], [0.39, 13.91, 38.52], [-1.13, 11.71, 38.53], [-2.55, 5.64, 37.74], [-1.0, 13.23, 37.13], [3.32, 7.31, 36.34], [0.6, 12.57, 36.34], [2.13, 4.62, 36.34], [0.49, 10.7, 35.46], [-2.53, 10.71, 34.93], [-0.8, 11.56, 34.06], [1.91, 11.37, 34.05], [0.39, 9.17, 34.05], [-1.03, 13.25, 33.27], [0.52, 10.69, 32.65], [0.28, 12.39, 31.86], [2.12, 4.96, 31.87], [3.65, 7.15, 31.86], [-2.55, 5.63, 31.0], [-1.02, 13.22, 30.49], [0.68, 9.01, 29.58], [-1.08, 11.41, 29.53], [1.91, 11.69, 29.6], [0.47, 10.67, 28.67], [-2.52, 10.64, 28.2], [1.92, 9.87, 27.48], [-1.0, 9.82, 27.49], [0.6, 12.3, 27.44], [-1.05, 13.21, 27.02]], "largest_force_eV_per_A": 0.071}, "notes_on_the_results": {"warnings": ["In the slab of NiTiO₃, the elements' potentials have shifted from the bulk's by amounts that differ by 0.25 eV, and their mean places its edges.", "The joined cell has rearranged, moving an atom of Ac in AcCl₃ by 1.5 Å, and another search could end elsewhere.", "Alone, the slab of NiTiO₃ has rearranged, moving an atom of Ni by 1.6 Å. Its bare levels are that slab's, and the work is measured against it."]}, "run_times": ["structure search with the learned potential PET-MAD and D3 (168 atoms): 304 s on 16 vCPUs (AMD EPYC).", "r²SCAN+rVV10 potentials and edges of a bulk crystal in our DFT code (8 atoms): 9 s on 16 vCPUs (Intel Xeon).", "HSE06 band edges of a bulk crystal in our DFT code (8 atoms): 82 s on 16 vCPUs (AMD EPYC).", "r²SCAN+rVV10 potentials and edges of a bulk crystal in our DFT code (20 atoms): 50 s on 16 vCPUs (Intel Xeon).", "HSE06 band edges of a bulk crystal in our DFT code (20 atoms): 26 s on 60 vCPUs (Intel Xeon).", "r²SCAN+rVV10 relaxation of a slab in our DFT code, 3 runs (48 to 168 atoms): 91 to 6,529 s each on 16 vCPUs (AMD EPYC).", "r²SCAN+rVV10 single point of a slab in our DFT code (168 atoms): 2,044 s on 60 vCPUs (AMD EPYC).", "r²SCAN+rVV10 single point of a slab in our DFT code (48 atoms): 118 s on 16 vCPUs (AMD EPYC).", "r²SCAN+rVV10 relaxation of a slab in our DFT code (120 atoms): 354 s on 16 vCPUs (AMD EPYC).", "r²SCAN+rVV10 single point of a slab in our DFT code (120 atoms): 392 s on 16 vCPUs (Intel Xeon)."]}